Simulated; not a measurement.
{"formula": "Al2B12H12", "space_group": "Fm-3", "property": "orbital make-up of the electronic states", "method": {"name": "r²SCAN, with Löwdin's projections of the states", "program": "our DFT code", "known_error": "In our tests on 61 crystals, our DFT code and VASP agreed within 0.05 eV on a centre and 1 point on a share nine times in ten, but another choice of orbitals often changes a share by 10 to 60% of itself, and typically moves a centre by 0.1 eV, or by 0.3 for an early metal's d and 0.7 for a metal's p."}, "notes": ["Our DFT code projects the states on free atoms' orbitals, made orthogonal by Löwdin's method, and our own script averages over energy, so counts and shares are approximate.", "A shell's centre is the mean energy of the middle 80% of its filled states, over all its element's atoms, and its marks are the means around their 10% and 90% points. Its count includes its share of the bonds, so a formally empty shell has one too.", "Energies are from the valence-band top, and states are counted down to −12 eV, or −17 for Al 3p and B 2p. A shell may have gaps between its marks, so its centre is a mean and needn't be a level. Weight in a distant band can pull a mark far out, and the centre too.", "The shares of the highest filled and the lowest empty state are means over any states that are degenerate with them. Those within 0.3 eV can differ, since a flatter band nearby can outweigh that state.", "The remaining notes are on the crystal's structure and ground state.", "In a crystal of molecules, the gap in r²SCAN was typically 35 to 45% narrower than by G₀W₀ in our tests."], "values": {"filled_shells": {"Al 3p": {"electrons_per_atom": 0.4, "centre_eV": -3.98, "lower_mark_eV": -8.0, "upper_mark_eV": -1.5}, "B 2p": {"electrons_per_atom": 2.4, "centre_eV": -3.62, "lower_mark_eV": -9.0, "upper_mark_eV": -1.3}, "H 1s": {"electrons_per_atom": 0.9, "centre_eV": -3.76, "lower_mark_eV": -7.0, "upper_mark_eV": -1.5}}, "shares_within_0.3_eV_of_the_valence_band_top_percent": {"B 2p": 35, "H 1s": 2, "the rest": 62}, "shares_within_0.3_eV_of_the_conduction_band_bottom_percent": {"Al 3p": 82, "B 2p": 13, "H 1s": 1, "the rest": 4}, "shares_of_the_highest_filled_state_percent": {"B 2p": 46, "the rest": 54}, "shares_of_the_lowest_empty_state_percent": {"Al 3p": 76, "B 2p": 20, "H 1s": 1, "the rest": 3}}, "structure": {"cell": {"a": 10.459}, "sites": [["Al", "8c", 0.25, 0.25, 0.25], ["B", "48h", 0, 0.0842, 0.1376], ["H", "48h", 0, 0.1427, 0.2364]], "relaxed_in": "r²SCAN", "starting_structure": "a guess, made by putting other elements into another crystal's structure, and relaxing or resizing it with learned potentials"}, "ground_state": {"method": "r²SCAN", "program": "our DFT code", "energy_above_hull_meV_per_atom": 59, "magnetic_order": "none"}, "notes_on_the_results": {"notes": ["The rest of the states lies in shells that aren't named, such as most elements' outer s, or in no orbital, as between the atoms. At the valence-band top it is so large that the named shells are a poor description."]}, "run_times": {"this_property": ["Our DFT code, r²SCAN single point with density of states (26 atoms, 4×4×4 k-mesh, 9×9×9 k-mesh for the density of states): 7 s on 16 vCPUs (AMD EPYC)."]}}